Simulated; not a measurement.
{"material": "Im-3m Nb(100) on P2₁/c TaON(11-1)", "family": "metals on semiconductors and insulators", "design": {"substrate": "TaON", "film": "Nb", "fit": 1}, "method": "One abrupt interface between two stoichiometric slabs in vacuum, at 0 K, with the film strained to the substrate. Indices are on the axes of each space group's standard setting. Each crystal was relaxed beforehand in r²SCAN+rVV10 in VASP. The learned potential PET-MAD ranked its faces and endings, and with D3 chose the arrangement, and but for magnetic metals and some other magnets set the film's thinning and inner displacements and each slab's far face, which DFT holds as they are. r²SCAN+rVV10 in our DFT code (PAW, 480 eV, dipole correction) relaxed up to 6 Å on each side of the interface, and the same atoms of each slab alone, for up to three pairs of endings. The values are those of the pair with the highest work of separation less the cost of its two cuts, which is the potential's less what the bare slabs gain in DFT. Band edges are those of the unstrained bulk crystals in HSE06, plus any spin–orbit shift from r²SCAN in VASP, lined up by the atoms' potentials in each slab's middle, and followed to the interface along any field there.", "check_against_measurements": {"summary": "The barriers were compared with published measurements on 249 pairs, whatever face was measured and with a pair's two barriers related by its measured gap, and were 0.45 eV off for electrons and 0.53 for holes (root mean square), with the largest misses on wide gaps. Their differences between two substrates under one metal beat predicting none, though for electrons only narrowly without the gaps of over 5 eV, but those between two metals on one substrate didn't: they were 0.44 eV off against 0.38, though 70% of those measured at 0.2 eV or more had the right sign. The works were compared with those of 62 pairs, mostly from liquid drops on ceramics or glass and then raised by 28% (the median by which the solid metals' calculated surface energies exceed their liquids' measured surface tensions), and were 0.76 J/m² too high on average, most of all on nitrides, SiC and diamond, and their differences were worse than predicting none (1.04 against 0.54 J/m²). The dipole is unchecked. Where two metals' barriers were calculated to differ by 0.65 eV or more, the measured difference was typically a third of that, so a ranking of metals is the calculation's, and may not hold in real contacts. The 25 electron barriers that were calculated at 0.6 eV or less, with 1.5 eV or more for holes, were 0.5 eV too low on average. About a fifth of the library was added after this comparison: most of its magnets, ordered alloys and semimetals, every crystal of over 24 atoms, and those with Pr, Nd or a noble gas. Eleven electron barriers with those metals, seven of them Cr's, were then 0.77 eV off, or 0.43 without Cr on BN, which was 2.2 eV too low. Three more were stopped unfinished.", "properties": {"electron barrier": {"bar": "missed, with an error in a change of substrate of 0.63 eV, against a bar of 0.40 and 1.31 for predicting no change", "least_change_taken_as_resolved": "0.65 eV"}, "hole barrier": {"bar": "missed, with an error in a change of substrate of 0.80 eV, against a bar of 0.40 and 1.71 for predicting no change", "least_change_taken_as_resolved": "0.8 eV"}}, "failed": {"a barrier's change between two metals on one substrate": "an error of 0.44 eV, against a bar of 0.40 and 0.38 for predicting no change", "work of separation": "an error in a change of 1.04 J/m², against a bar of 0.45 and 0.54 for predicting no change"}}, "known_limit": "Against measurements of liquid metals on crystals with a gap, this method's works of separation did worse than predicting no change. They are those of ideal, clean faces, and can be many times the measured ones, above all on diamond, SiC and nitrides.", "warnings": ["Nothing tests how far the two crystals would react in time, or whether this interface could be grown. Other faces, endings or oxygen contents can give very different values."], "substrate": {"formula": "TaON", "space_group": "P2_1/c", "lattice_lengths_A": [4.957, 5.031, 5.174], "face": "(11-1)", "cells_in_the_ending": 1, "outer_planes_before_relaxing": "O, N₂ at 0.4 Å, Ta₂O at 1.0 Å, Ta₂O at 1.4 Å", "on_the_relaxed_bare_face": "each element's outermost atom lies at a depth of 0.0 Å for O, 0.3 Å for N and 0.8 Å for Ta", "hse06_gap_eV": 3.08, "r2scan_rvv10_gap_without_spin_orbit_coupling_eV": 2.31, "spin_orbit_coupling_included": true, "bare_ionisation_energy_eV": 7.29, "bare_electron_affinity_eV": 4.21}, "film": {"formula": "Nb", "space_group": "Im-3m", "lattice_lengths_A": [3.294, 3.294, 3.294], "face": "(100)", "cells_in_the_ending": 1, "outer_planes_before_relaxing": "Nb, Nb at 1.6 Å", "note": "The lattice lengths are the unstrained crystal's, and the bare levels the strained film's.", "bare_work_function_eV": 3.83}, "fit": "4 cells of Nb(100) on 1 of TaON(11-1), with [010] along [101], in 41.5 Å² and 100 atoms; the film is strained by −0.2% and −4.2% in the plane and +2.8% along its normal", "values": {"electron_barrier_eV": 0.49, "hole_barrier_eV": 2.59, "work_of_separation_J_per_m2": 3.21, "shortest_distance_across_A": 2.11, "interface_dipole_eV": -0.86}, "standard_errors": {}, "definitions": {"electron_barrier_eV": "The substrate's conduction edge less the Fermi level.", "hole_barrier_eV": "The Fermi level less the substrate's valence edge.", "work_of_separation_J_per_m2": "The energy to part the interface into two relaxed slabs, with the film still strained.", "shortest_distance_across_A": "The shortest distance between an atom of the substrate and one of the film.", "interface_dipole_eV": "How far joining raises the film's levels against the substrate's, from where a common vacuum level puts them."}, "search": ["the learned potential PET-MAD, with D3's dispersion, relaxed 32 placings, and has a work of separation of 3.26 J/m² for this one", "TaON ends, before relaxing and in one cell of its face, in O, N₂ at 0.4 Å, Ta₂O at 1.0 Å, Ta₂O at 1.4 Å"], "other_endings": [], "bonding": "shortest distance across 2.11 Å (Nb–O, the film's atom first); contacts within 1.17 times their covalent radii and 0.7 Å of both atoms' shortest: Nb–O 9.6 per nm² at 2.11–2.37 Å, Nb–N 7.2 per nm² at 2.11–2.31 Å", "structure": {"cell_A": [[6.544, 0.0, 0.0], [3.104, 6.344, 0.0], [0.0, 0.0, 43.2]], "symbols": "O N N Ta O Ta Ta O Ta N N O O N N Ta O Ta Ta O Ta N N O O N N Ta O Ta Ta O Ta N N O O N N Ta O Ta Ta O Ta N N O O N N Ta O Ta Ta O Ta N N O O N N Ta O Ta Ta O Ta N N O Nb Nb Nb Nb Nb Nb Nb Nb Nb Nb Nb Nb Nb Nb Nb Nb Nb Nb Nb Nb Nb Nb Nb Nb Nb Nb Nb Nb", "substrate_atoms": 72, "positions_from_the_learned_potential_A": [[4.09, 2.14, 7.14], [1.19, 1.32, 7.43], [5.75, 4.39, 7.48], [5.87, 2.36, 7.9], [5.66, 0.14, 7.89], [4.27, 5.79, 8.15], [7.48, 5.06, 8.45], [2.9, 4.21, 8.18], [2.66, 2.19, 8.48], [3.01, 0.14, 8.92], [7.35, 3.15, 9.15], [4.77, 2.34, 9.5], [3.97, 6.03, 10.08], [7.83, 5.36, 10.47], [2.56, 2.02, 10.65], [5.97, 6.26, 10.96], [5.7, 4.27, 11.17], [7.72, 3.4, 11.2], [4.4, 2.72, 11.42], [6.41, 1.86, 11.51], [9.21, 6.25, 11.7], [3.02, 4.14, 11.95], [4.26, 0.79, 12.18], [1.55, 0.07, 12.51], [7.42, 3.72, 13.18], [4.73, 3.01, 13.52], [9.07, 6.0, 13.75], [2.87, 3.9, 14.0], [2.6, 1.92, 14.24], [4.59, 1.08, 14.28], [1.28, 0.36, 14.48], [6.38, 5.86, 14.52], [6.11, 3.89, 14.75], [6.45, 1.78, 15.01], [4.24, 4.77, 15.24], [8.1, 4.06, 15.58], [4.32, 1.37, 16.25], [1.63, 0.65, 16.58], [5.96, 3.65, 16.81], [6.31, 1.54, 17.07], [9.14, 5.91, 17.3], [4.59, 5.07, 17.34], [7.83, 4.35, 17.55], [3.27, 3.51, 17.59], [3.0, 1.53, 17.82], [6.45, 5.77, 18.08], [7.68, 2.42, 18.31], [4.99, 1.71, 18.64], [4.32, 5.36, 19.31], [8.16, 4.64, 19.66], [2.86, 1.28, 19.88], [6.3, 5.51, 20.13], [6.05, 3.55, 20.41], [1.49, 2.7, 20.38], [4.71, 1.97, 20.58], [6.7, 1.15, 20.66], [2.99, 5.53, 20.87], [3.35, 3.41, 21.11], [4.56, 0.05, 21.41], [5.0, 5.72, 21.75], [7.83, 2.91, 22.41], [5.02, 2.26, 22.68], [2.83, 5.22, 22.94], [3.24, 3.19, 23.18], [2.98, 1.13, 23.71], [4.94, 0.31, 23.51], [4.65, 5.96, 23.69], [6.73, 5.08, 23.93], [6.42, 3.04, 23.84], [6.75, 1.05, 24.27], [4.54, 4.11, 24.56], [2.02, 3.14, 24.87], [6.09, 4.66, 36.06], [7.77, 3.08, 34.52], [6.18, 1.49, 32.84], [7.77, 3.08, 31.14], [6.17, 1.48, 29.47], [7.72, 3.05, 27.78], [6.01, 1.4, 26.2], [2.82, 4.66, 36.06], [4.5, 3.08, 34.52], [2.91, 1.49, 32.84], [4.5, 3.08, 31.14], [2.88, 1.47, 29.47], [4.42, 3.05, 27.85], [3.01, 1.47, 25.88], [6.17, 1.49, 36.06], [4.41, 6.25, 34.52], [2.82, 4.67, 32.84], [4.42, 6.25, 31.14], [2.83, 4.65, 29.44], [4.47, 6.28, 27.73], [2.95, 4.54, 26.08], [2.9, 1.49, 36.06], [7.69, 6.25, 34.52], [6.09, 4.67, 32.84], [7.69, 6.25, 31.14], [6.1, 4.67, 29.46], [7.71, 6.18, 27.81], [5.98, 4.69, 26.06]], "relaxed_positions_A": [[4.09, 2.14, 7.14], [1.19, 1.32, 7.43], [5.75, 4.39, 7.48], [5.87, 2.36, 7.9], [5.66, 0.14, 7.89], [4.27, 5.79, 8.15], [7.48, 5.06, 8.45], [2.9, 4.21, 8.18], [2.66, 2.19, 8.48], [3.01, 0.14, 8.92], [7.35, 3.15, 9.15], [4.77, 2.34, 9.5], [3.97, 6.03, 10.08], [7.83, 5.36, 10.47], [2.56, 2.02, 10.65], [5.97, 6.26, 10.96], [5.7, 4.27, 11.17], [7.72, 3.4, 11.2], [4.4, 2.72, 11.42], [6.41, 1.86, 11.51], [9.21, 6.25, 11.7], [3.02, 4.14, 11.95], [4.26, 0.79, 12.18], [1.55, 0.07, 12.51], [7.42, 3.72, 13.18], [4.73, 3.01, 13.52], [9.07, 6.0, 13.75], [2.87, 3.9, 14.0], [2.6, 1.92, 14.24], [4.59, 1.08, 14.28], [1.28, 0.36, 14.48], [6.38, 5.86, 14.52], [6.11, 3.89, 14.75], [6.45, 1.78, 15.01], [4.24, 4.77, 15.24], [8.1, 4.06, 15.58], [4.32, 1.37, 16.25], [1.63, 0.65, 16.58], [5.96, 3.65, 16.81], [6.31, 1.54, 17.07], [9.14, 5.91, 17.3], [4.59, 5.07, 17.34], [7.83, 4.35, 17.55], [3.27, 3.51, 17.59], [3.0, 1.53, 17.82], [6.45, 5.77, 18.08], [7.68, 2.42, 18.31], [4.99, 1.71, 18.64], [4.32, 5.36, 19.31], [8.17, 4.65, 19.65], [2.85, 1.28, 19.87], [6.3, 5.53, 20.15], [6.06, 3.55, 20.41], [1.49, 2.71, 20.4], [4.71, 1.98, 20.61], [6.7, 1.15, 20.64], [2.99, 5.53, 20.87], [3.36, 3.43, 21.1], [4.56, 0.06, 21.41], [4.99, 5.73, 21.73], [7.84, 2.86, 22.4], [5.04, 2.27, 22.67], [2.82, 5.23, 22.93], [3.25, 3.23, 23.18], [2.99, 1.13, 23.73], [4.93, 0.32, 23.53], [4.66, 5.97, 23.68], [6.71, 5.08, 23.89], [6.41, 3.04, 23.88], [6.77, 1.01, 24.29], [4.54, 4.12, 24.58], [2.01, 3.17, 24.82], [6.09, 4.64, 36.08], [7.77, 3.05, 34.54], [6.17, 1.47, 32.85], [7.77, 3.06, 31.16], [6.16, 1.47, 29.47], [7.69, 3.07, 27.8], [5.99, 1.46, 26.2], [2.81, 4.64, 36.08], [4.49, 3.05, 34.54], [2.9, 1.47, 32.85], [4.5, 3.06, 31.16], [2.88, 1.48, 29.49], [4.43, 3.05, 27.87], [2.96, 1.5, 25.89], [6.17, 1.47, 36.08], [4.41, 6.23, 34.54], [2.82, 4.64, 32.85], [4.41, 6.23, 31.16], [2.81, 4.64, 29.44], [4.45, 6.31, 27.79], [2.9, 4.54, 26.15], [2.9, 1.47, 36.08], [7.68, 6.23, 34.54], [6.09, 4.64, 32.85], [7.68, 6.23, 31.16], [6.1, 4.65, 29.46], [7.69, 6.21, 27.77], [5.9, 4.76, 26.09]], "largest_force_eV_per_A": 0.054}, "run_times": ["structure search with the learned potential PET-MAD and D3 (100 atoms): 195 s on 16 vCPUs (AMD EPYC).", "r²SCAN+rVV10 potentials and edges of a bulk crystal in our DFT code (12 atoms): 6 s on 16 vCPUs (AMD EPYC).", "HSE06 band edges of a bulk crystal in our DFT code (12 atoms): 8 s on 16 vCPUs (AMD EPYC).", "r²SCAN+rVV10 relaxation of a slab in our DFT code, 2 runs (72 to 100 atoms): 92 to 623 s each on 16 vCPUs (AMD EPYC, Intel Xeon).", "r²SCAN+rVV10 single point of a slab in our DFT code, 2 runs (72 to 100 atoms): 103 to 225 s each on 16 vCPUs (AMD EPYC, Intel Xeon).", "r²SCAN+rVV10 relaxation of a slab in our DFT code (28 atoms): 56 s on 16 vCPUs (AMD EPYC).", "r²SCAN+rVV10 single point of a slab in our DFT code (28 atoms): 112 s on 16 vCPUs (Intel Xeon)."]}